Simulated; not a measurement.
{"film": "amorphous In–Ga oxide (In:Ga = 3:1)", "defect": "an oxygen vacancy", "series": "Oxygen vacancies in amorphous In–Ga oxide (In:Ga = 3:1), from site to site", "method": "Plane-wave PAW DFT in our DFT code, at the one k-point (¼, ¼, ¼) and at the film's own fixed lattice. r²SCAN found the structures, with the middle of a smooth cutoff at 330 eV in the searches and then at 540 eV. HSE06, DD-PBE0 and HISS are single points at those structures, at 510 eV. DD-PBE0 has 1/ε∞ = 0.255 of exact exchange, by the film's calculated ε∞, and HISS is a double range-separated hybrid. An even number of electrons was relaxed without spin, and then tested for a lower magnetic state in r²SCAN, but in the hybrids only at saddles with a narrow gap. \"HSE06, relaxed\" is no single point, but has each structure converged again in HSE06. At each charge DFT relaxed starting structures about the site, and for a full shell that stayed there a learned potential proposed more. The lowest form at the site was taken, which needn't be the lowest in the cell. Where hops were searched, it then settled, step by step, into any lower minimum that it reaches with its electrons kept, either over less than 0.2 eV or, if that minimum is no hop away, by a way no higher than its lowest hop. Values are for the settled form unless they say otherwise. A vacancy lies at that O site of the perfect film which is left over when all O are matched to those by the least movement, so it can move while trapped electrons stay on some of the same metals. An ionised one often settles at another site, and its main level then includes that move. Annealing, which wasn't done, would let an ionised one find lower sites and the glass close up further about it, and so raise its levels. A hop moves an O or H by over 1.5 Å to another site, or changes what an H is bonded to. It keeps any trapped electrons at every minimum and saddle on its way, and in r²SCAN has a barrier back of at least 0.15 eV. Its barrier is r²SCAN's highest saddle over the start, with no zero-point energy or correction for images. Where it has several, those within 0.1 eV of that one were tested too, and some lower ones, as where its prefactor is large. Its rate adds the waiting time over any of them that lengthens the wait by a quarter or more in some method. An untested one may still be the slowest. A rate is along that one way, and counts no time in any minimum but the start. A hop's end may fall further. A single hop may be undone, so these aren't the activation energies of diffusion. Climbing-image nudged elastic bands (NEBs) ran towards the likeliest neighbouring minima. A saddle was sought at each hump, and any that converged was relaxed down both sides, until saddles, or NEBs with no hump, joined the two ends, or a few rounds had run. The lowest hops found are given, with each sort of end in turn. Rates are from harmonic transition-state theory with quantum modes and no thermal expansion, times Skodje and Truhlar's tunnelling factor for a parabolic barrier. A prefactor is one saddle's rate divided by exp(−barrier/kT), so it includes the zero-point energy, which the barrier leaves out. Every method's rate has r²SCAN's prefactor, in which any other mode within 15 cm⁻¹ of zero counts as 15. The modes are the whole cell's, at the lower cutoff. Structures and charges are r²SCAN's. In, Ga and Zn count as bonded to O within 2.65, 2.35 and 2.5 Å, and to H within 2.45, 2.2 and 2.25. A bond to O is broken or made if it passes that by 0.15 Å on both sides. Coordinates are in Å from the O, the vacant site, the H or the middle of two H.", "film's_making": "The film is modelled by 8 cubic, periodic and stoichiometric cells of 180 atoms, with no surface and no hydrogen of their own. A learned potential cooled each from a melt, at 10 K/ps from 1,900 to 700 K, at no pressure. r²SCAN relaxed the cells to zero pressure, though a cube keeps a shear stress of about 1 GPa, and aged them: it put a vacancy (neutral, and +2) or a proton at each O, or a hydride beside each metal atom, relaxed, undid that and relaxed again, and kept any form that was over 0.04 eV lower with no O–O or metal–metal bond. A wider search can still find lower ones. A sputtered or ALD film isn't made so, and its structure may differ.", "known_errors": "At 34 sites r²SCAN's search was repeated with twice the effort and another seed. Of their 50 lowest barriers, 37 stayed within 0.05 eV. The rest moved by a median of 24%, and three several-fold, mostly as the defect began in another form. At the full cutoff and with opposite finite differences, 12 hops' r²SCAN prefactors moved by 0.08 of a decade (root mean square; 20%), but the harmonic approximation itself wasn't tested. Converged again in cells eight times as large, in r²SCAN at the lower cutoff, 61 barriers moved by 0.10 eV (root mean square; 12% of their mean), and most where the defect rearranges the film widely. Nine more had saddles whose filled level lay over r²SCAN's conduction edge or within 0.3 eV of it, and at least four of those ionised. Even with their electrons kept at the defect, the nine fell by 25% on average (17% in HSE06 at those structures), and two by over 75%. At the same structures, 31 r²SCAN barriers differed in VASP by 0.05 eV (root mean square; 6%). Against the RPA at the same structures, 36 barriers of defects with H were on average 12% lower in r²SCAN, and 7 to 8% in HSE06 and DD-PBE0, while HISS's scattered by 12%. For 24 of bare vacancies, the root mean square difference was 5% in HSE06 and DD-PBE0, 10% in r²SCAN and 14% in HISS. ", "lab_check": "We found no measured barrier or rate that is known to be this defect's, so these values are unchecked. Models of films' anneals and transistors' drift that were built on like calculations have missed their tests against measurements.", "cell": {"atoms": "In54 Ga18 O108", "side_Å": 13.35, "film's_density_g/cm³": 6.51}, "site": "cell 3, site 142 (InGa2), an O that was chosen at random, apart from its cell's others", "charges": [{"charge": "+2", "start": {"vacant_O_site_in_the_perfect_film,_which_isn't_the_chosen_one": {"its_metals_(and_how_many_O_each_has)": "Ga at 1.82 Å (4 O), In at 2.13 Å (6 O), In at 2.28 Å (6 O)", "Bader_charge_e": -1.32, "electron's_potential_energy_over_the_mean_at_O_eV": 0.06}}, "search": "19 relaxations at neighbouring places, 83 NEBs and 98 saddles", "hops": [{"hop": "the vacancy moves", "saddles_on_the_way": 1, "at_the_highest": "a rearrangement on the way", "film's_change": {"furthest_move": "O by 1.58 Å", "move_over_0.5_Å": "2 O and 1 Ga", "bonds_broken": "4 In–O and 2 Ga–O", "bonds_made": "2 In–O and 2 Ga–O"}, "saddle": {"its_unstable_mode_moves_most": "O", "moving_O's_metals": "Ga at 1.80 Å (4 O), In at 2.25 Å (6 O), Ga at 2.33 Å (5 O)", "atoms_within_3.5_Å_of_the_moving_O_xyz": "O 0.00 0.00 0.00; Ga 0.27 -1.55 -0.88; In -0.51 1.65 1.45; Ga -2.19 -0.75 0.30; O -1.50 -2.15 -0.74; O -2.39 0.90 1.02; O 1.41 2.25 0.82; In 2.06 1.58 -1.09; O 1.55 -2.66 -0.19; O 0.75 0.61 3.04; In 2.62 0.68 1.85; O 0.84 -1.89 -2.65; O 0.65 2.26 -2.51", "imaginary_wavenumber_cm⁻¹": 160}, "end": {"metals_about_the_emptied_site": "InGa2"}, "end_over_the_start_eV": {"r²SCAN": 0.29, "HSE06": 0.27, "DD-PBE0": 0.27, "HISS": 0.29, "HSE06, relaxed": 0.26}, "barrier_eV": {"r²SCAN": 0.47, "HSE06": 0.58, "DD-PBE0": 0.59, "HISS": 0.75, "HSE06, relaxed": 0.59}, "barrier's_range_across_methods": {"eV": 0.27, "percent_of_their_mean": 46}, "zero-point_change_eV": -0.05, "rates": {"100 °C": {"prefactor_THz": 24.0, "log10_of_the_rate_per_second": {"r²SCAN": 7.0, "HSE06": 5.5, "DD-PBE0": 5.4, "HISS": 3.3, "HSE06, relaxed": 5.4}, "range_in_decades": 3.7}, "250 °C": {"prefactor_THz": 20.0, "log10_of_the_rate_per_second": {"r²SCAN": 8.7, "HSE06": 7.7, "DD-PBE0": 7.6, "HISS": 6.1, "HSE06, relaxed": 7.6}, "range_in_decades": 2.6}, "400 °C": {"prefactor_THz": 18.0, "log10_of_the_rate_per_second": {"r²SCAN": 9.7, "HSE06": 8.9, "DD-PBE0": 8.8, "HISS": 7.6, "HSE06, relaxed": 8.8}, "range_in_decades": 2.1}}}, {"hop": "the vacancy moves", "saddles_on_the_way": 2, "film's_change": {"furthest_move": "O by 2.31 Å", "move_over_0.5_Å": "4 O and 1 Ga", "bonds_broken": "4 In–O", "bonds_made": "2 In–O and 1 Ga–O"}, "saddle": {"its_unstable_mode_moves_most": "O", "moving_O's_metals": "Ga at 1.75 Å (4 O), In at 1.98 Å (5 O)", "atoms_within_3.5_Å_of_the_moving_O_xyz": "O 0.00 0.00 0.00; Ga -0.40 -1.34 -1.05; In 1.31 1.48 0.12; O -1.14 -2.51 0.18; O 0.30 2.06 1.91; O -1.87 0.14 2.14; O -1.70 -0.65 -2.20; O 2.52 0.27 1.58; In 0.14 0.23 2.98; In -2.28 1.23 -1.69; In -2.96 -1.12 0.82; O 0.62 -1.79 2.75; O 0.40 -2.47 -2.27; O 0.70 3.21 -1.04; O 1.88 0.02 -2.89; O -2.16 2.70 -0.19", "imaginary_wavenumber_cm⁻¹": 124}, "end": {"metals_about_the_emptied_site": "In2Ga"}, "end_over_the_start_eV": {"r²SCAN": -0.08, "HSE06": -0.1, "DD-PBE0": -0.09, "HISS": -0.04, "HSE06, relaxed": -0.12}, "barrier_eV": {"r²SCAN": 0.85, "HSE06": 0.84, "DD-PBE0": 0.85, "HISS": 0.91, "HSE06, relaxed": 0.83}, "barrier's_range_across_methods": {"eV": 0.08, "percent_of_their_mean": 10}, "zero-point_change_eV": -0.01, "rates": {"100 °C": {"prefactor_THz": 39.0, "log10_of_the_rate_per_second": {"r²SCAN": 2.2, "HSE06": 2.3, "DD-PBE0": 2.2, "HISS": 1.3, "HSE06, relaxed": 2.4}, "range_in_decades": 1.1}, "250 °C": {"prefactor_THz": 40.0, "log10_of_the_rate_per_second": {"r²SCAN": 5.5, "HSE06": 5.5, "DD-PBE0": 5.5, "HISS": 4.8, "HSE06, relaxed": 5.7}, "range_in_decades": 0.8}, "400 °C": {"prefactor_THz": 40.0, "log10_of_the_rate_per_second": {"r²SCAN": 7.3, "HSE06": 7.3, "DD-PBE0": 7.3, "HISS": 6.8, "HSE06, relaxed": 7.4}, "range_in_decades": 0.6}}}, {"hop": "the vacancy moves", "saddles_on_the_way": 6, "at_the_highest": "a rearrangement on the way", "film's_change": {"furthest_move": "O by 2.07 Å", "move_over_0.5_Å": "2 O and 1 Ga", "bonds_broken": "2 In–O and 1 Ga–O", "bonds_made": "2 In–O and 2 Ga–O"}, "saddle": {"its_unstable_mode_moves_most": "O", "moving_O's_metals": "Ga at 1.81 Å (4 O), In at 2.22 Å (6 O)", "atoms_within_3.5_Å_of_the_moving_O_xyz": "O 0.00 0.00 0.00; Ga -1.18 0.01 -1.37; In 0.96 1.57 1.24; O 1.38 -0.27 2.38; O -1.41 1.74 -1.85; O 2.45 1.67 -0.17; In 2.64 0.02 -1.45; In -0.60 -0.51 2.92; O -2.84 -0.80 -1.07; O -0.60 -0.86 -2.97; O -0.84 1.60 2.61; Ga 2.23 -1.70 1.64; O 2.79 -1.74 -0.13; O -0.15 3.28 0.36; In 0.41 2.84 -1.65; O 1.57 1.42 -2.77", "imaginary_wavenumber_cm⁻¹": 86}, "end": {"metals_about_the_emptied_site": "InGa2"}, "end_over_the_start_eV": {"r²SCAN": 0.7, "HSE06": 0.77, "DD-PBE0": 0.77, "HISS": 0.88, "HSE06, relaxed": 0.77}, "barrier_eV": {"r²SCAN": 0.91, "HSE06": 0.97, "DD-PBE0": 0.97, "HISS": 1.05, "HSE06, relaxed": 0.96}, "barrier's_range_across_methods": {"eV": 0.14, "percent_of_their_mean": 14}, "zero-point_change_eV": -0.02, "rates": {"100 °C": {"prefactor_THz": 8.8, "log10_of_the_rate_per_second": {"r²SCAN": 0.7, "HSE06": -0.1, "DD-PBE0": -0.1, "HISS": -1.2, "HSE06, relaxed": -0.1}, "range_in_decades": 1.8}, "250 °C": {"prefactor_THz": 8.4, "log10_of_the_rate_per_second": {"r²SCAN": 4.2, "HSE06": 3.6, "DD-PBE0": 3.6, "HISS": 2.9, "HSE06, relaxed": 3.6}, "range_in_decades": 1.3}, "400 °C": {"prefactor_THz": 8.2, "log10_of_the_rate_per_second": {"r²SCAN": 6.1, "HSE06": 5.7, "DD-PBE0": 5.7, "HISS": 5.1, "HSE06, relaxed": 5.7}, "range_in_decades": 1.0}}}]}, {"charge": "0", "start": {"vacant_O_site_in_the_perfect_film": {"its_metals_(and_how_many_O_each_has)": "Ga at 1.84 Å (4 O), Ga at 1.88 Å (4 O), In at 2.18 Å (6 O)", "Bader_charge_e": -1.31, "electron's_potential_energy_over_the_mean_at_O_eV": -0.38}, "trapped_electrons": {"of_the_highest_filled_level": "Ga with 3 O has 20% (and gains 0.77 e), Ga with 4 O has 8% (and gains 0.25 e), In with 5 O has 8% (and gains 0.26 e)", "closest_of_those_metals": "Ga–Ga at 2.58 Å, against 2.80 in the perfect film"}}, "search": "13 relaxations at neighbouring places, 13 NEBs and 15 saddles", "ionising": "It can give electrons to the conduction band. In r²SCAN the lowest such way found has its top 0.78 eV over the start. That is only an upper bound, and has no rate, since the band lies well over its true edge at this k-point. That way is lower than any hop that was found at this charge, so in r²SCAN it would probably ionise first.", "hops": [{"hop": "the vacancy moves", "saddles_on_the_way": 1, "film's_change": {"furthest_move": "O by 3.50 Å", "move_over_0.5_Å": "3 O and 1 In", "bonds_broken": "5 In–O and 2 Ga–O", "bonds_made": "3 In–O and 3 Ga–O"}, "saddle": {"its_unstable_mode_moves_most": "O", "moving_O's_metals": "Ga at 1.90 Å (5 O), Ga at 1.93 Å (4 O)", "atoms_within_3.5_Å_of_the_moving_O_xyz": "O 0.00 0.00 0.00; Ga 1.13 1.51 0.20; Ga -0.74 -1.52 -0.93; O -1.57 -0.36 -2.20; O 1.76 1.04 -1.83; Ga -1.13 1.86 1.78; In -2.34 1.31 -0.96; In 2.63 -0.71 -0.99; O -1.75 -2.29 0.35; O 2.78 0.74 0.66; O 0.66 1.90 2.17; In 0.07 0.74 -2.98; O -0.83 2.47 -1.91; O -3.39 -0.15 0.10; O 1.03 3.31 -0.16; In -2.79 -0.91 1.90", "imaginary_wavenumber_cm⁻¹": 229}, "end": {"trapped_electrons": {"of_the_highest_filled_level": "Ga with 3 O has 21% (and gains 0.74 e), In with 5 O has 11% (and gains 0.36 e)", "closest_of_those_metals": "Ga–In at 3.00 Å, against 3.60 in the perfect film"}, "metals_about_the_emptied_site": "In2Ga"}, "end_over_the_start_eV": {"r²SCAN": -0.39, "HSE06": -0.42, "DD-PBE0": -0.42, "HISS": -0.41, "HSE06, relaxed": -0.43}, "barrier_eV": {"r²SCAN": 1.83, "HSE06": 2.13, "HISS": 2.73, "HSE06, relaxed": 2.12}, "barrier's_range_across_methods": {"eV": 0.91, "percent_of_their_mean": 41}, "zero-point_change_eV": -0.1, "notes": ["At the saddle, in DD-PBE0, the electrons lie in the conduction band, so there is no value.", "At the saddle, in r²SCAN, HSE06, HISS and relaxed HSE06, the highest filled level lies over the conduction edge or within 0.3 eV of it, so in a larger cell the band may take its electrons.", "At the saddle, in DD-PBE0 and HISS, two electrons are unpaired, though the structure was found without spin.", "At the saddle, the program warns of gap_may_close in HSE06, DD-PBE0 and relaxed HSE06."]}, {"hop": "the vacancy moves", "saddles_on_the_way": 1, "film's_change": {"furthest_move": "O by 3.08 Å", "move_over_0.5_Å": "3 O and 1 In", "bonds_broken": "5 In–O and 2 Ga–O", "bonds_made": "4 In–O and 2 Ga–O"}, "saddle": {"its_unstable_mode_moves_most": "O", "moving_O's_metals": "Ga at 1.81 Å (3 O), In at 2.09 Å (6 O), Ga at 2.33 Å (4 O)", "atoms_within_3.5_Å_of_the_moving_O_xyz": "O 0.00 0.00 0.00; Ga 0.56 -1.16 1.27; In -1.14 -0.85 -1.54; Ga 2.20 -0.54 -0.54; O 2.24 1.25 -0.71; O 1.73 0.01 2.06; O -2.45 0.71 -0.94; O 0.49 0.30 -2.67; O -0.83 -1.47 2.45; In -2.06 2.22 0.32; Ga 1.23 2.01 -2.28; O -2.29 -2.29 -0.50; In 1.62 2.12 2.07", "imaginary_wavenumber_cm⁻¹": 223}, "end": {"trapped_electrons": {"of_the_highest_filled_level": "Ga with 3 O has 22% (and gains 0.73 e), In with 4 O has 14% (and gains 0.39 e)", "closest_of_those_metals": "Ga–In at 2.88 Å, against 3.53 in the perfect film"}, "metals_about_the_emptied_site": "In2Ga"}, "end_over_the_start_eV": {"r²SCAN": -0.2, "HSE06": -0.39, "DD-PBE0": -0.39, "HISS": -0.54, "HSE06, relaxed": -0.41}, "barrier_eV": {"r²SCAN": 2.85, "HSE06": 2.9, "DD-PBE0": 2.95, "HISS": 3.11, "HSE06, relaxed": 2.88}, "barrier's_range_across_methods": {"eV": 0.26, "percent_of_their_mean": 9}, "zero-point_change_eV": 0.01, "rates": {"100 °C": {"prefactor_THz": 35.0, "log10_of_the_rate_per_second": {"DD-PBE0": -26.3, "HISS": -28.5, "HSE06, relaxed": -25.3}, "range_in_decades": 3.2}, "250 °C": {"prefactor_THz": 40.0, "log10_of_the_rate_per_second": {"DD-PBE0": -14.8, "HISS": -16.4, "HSE06, relaxed": -14.1}, "range_in_decades": 2.2}, "400 °C": {"prefactor_THz": 42.0, "log10_of_the_rate_per_second": {"DD-PBE0": -8.4, "HISS": -9.7, "HSE06, relaxed": -7.9}, "range_in_decades": 1.7}}, "notes": ["At the saddle, in r²SCAN and HSE06, the highest filled level lies over the conduction edge or within 0.3 eV of it, so in a larger cell the band may take its electrons."]}]}], "note_on_the_runs": "A run of rough relaxations has up to four, with the time of all and the steps of the longest.", "run_times": ["rough r²SCAN relaxations of a search, in our DFT code, 7 runs (179 atoms): 68 to 836 s each on 8 vCPUs (AMD EPYC, Intel Xeon).", "rough r²SCAN bands, with their saddles and descents, in our DFT code, 96 runs (179 atoms): 115 to 2,070 s each on 8 vCPUs (AMD EPYC, Intel Xeon).", "rough r²SCAN relaxations of a search, in our DFT code, 3 runs (179 atoms): 467 to 1,205 s each on 4 vCPUs (AMD EPYC, Intel Xeon).", "r²SCAN saddle search and single point, in our DFT code, 6 runs (179 atoms): 285 to 510 s each on 8 vCPUs (AMD EPYC).", "single points in HSE06, DD-PBE0, HISS, with the search for lower states, in our DFT code, 10 runs (179 atoms): 40 to 337 s each on one H100.", "HSE06 saddle search and single point, in our DFT code, 5 runs (179 atoms): 33 to 36 s each on one H100.", "r²SCAN relaxation and single point, in our DFT code, 5 runs (179 atoms): 190 to 735 s each on 8 vCPUs (AMD EPYC, Intel Xeon).", "HSE06 relaxation and single point, in our DFT code, 5 runs (179 atoms): 24 to 37 s each on one H100.", "the whole cell's rough r²SCAN force constants, by finite differences, in our DFT code, 8 runs (179 atoms): 196 to 275 s each on one H100.", "single points in r²SCAN, HSE06, DD-PBE0, HISS, with the search for lower states, in our DFT code, 2 runs (179 atoms): 42 to 43 s each on one H100."]}